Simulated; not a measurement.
{"material": "P-6m2 TaN(10-10) on Fm-3m CoO(100)", "family": "metals on semiconductors and insulators", "design": {"substrate": "CoO", "film": "TaN P-6m2", "fit": 1}, "method": "One abrupt interface between two stoichiometric slabs in vacuum, at 0 K, with the film strained to the substrate. Indices are on the axes of each space group's standard setting. Each crystal was relaxed beforehand in r²SCAN+rVV10 in VASP. The learned potential PET-MAD ranked its faces and endings, and with D3 chose the arrangement, and but for magnetic metals and some other magnets set the film's thinning and inner displacements and each slab's far face, which DFT holds as they are. r²SCAN+rVV10 in our DFT code (PAW, 480 eV, dipole correction) relaxed up to 6 Å on each side of the interface, and the same atoms of each slab alone, for up to three pairs of endings. The values are those of the pair with the highest work of separation less the cost of its two cuts, which is the potential's less what the bare slabs gain in DFT. Band edges are those of the unstrained bulk crystals in HSE06, plus any spin–orbit shift from r²SCAN in VASP, lined up by the atoms' potentials in each slab's middle, and followed to the interface along any field there.", "check_against_measurements": {"summary": "The barriers were compared with published measurements on 249 pairs, whatever face was measured and with a pair's two barriers related by its measured gap, and were 0.45 eV off for electrons and 0.53 for holes (root mean square), with the largest misses on wide gaps. Their differences between two substrates under one metal beat predicting none, though for electrons only narrowly without the gaps of over 5 eV, but those between two metals on one substrate didn't: they were 0.44 eV off against 0.38, though 70% of those measured at 0.2 eV or more had the right sign. The works were compared with those of 62 pairs, mostly from liquid drops on ceramics or glass and then raised by 28% (the median by which the solid metals' calculated surface energies exceed their liquids' measured surface tensions), and were 0.76 J/m² too high on average, most of all on nitrides, SiC and diamond, and their differences were worse than predicting none (1.04 against 0.54 J/m²). The dipole is unchecked. Where two metals' barriers were calculated to differ by 0.65 eV or more, the measured difference was typically a third of that, so a ranking of metals is the calculation's, and may not hold in real contacts. The 25 electron barriers that were calculated at 0.6 eV or less, with 1.5 eV or more for holes, were 0.5 eV too low on average. About a fifth of the library was added after this comparison: most of its magnets, ordered alloys and semimetals, every crystal of over 24 atoms, and those with Pr, Nd or a noble gas. Eleven electron barriers with those metals, seven of them Cr's, were then 0.77 eV off, or 0.43 without Cr on BN, which was 2.2 eV too low. Three more were stopped unfinished.", "properties": {"electron barrier": {"bar": "missed, with an error in a change of substrate of 0.63 eV, against a bar of 0.40 and 1.31 for predicting no change", "least_change_taken_as_resolved": "0.65 eV"}, "hole barrier": {"bar": "missed, with an error in a change of substrate of 0.80 eV, against a bar of 0.40 and 1.71 for predicting no change", "least_change_taken_as_resolved": "0.8 eV"}}, "failed": {"a barrier's change between two metals on one substrate": "an error of 0.44 eV, against a bar of 0.40 and 0.38 for predicting no change", "work of separation": "an error in a change of 1.04 J/m², against a bar of 0.45 and 0.54 for predicting no change"}}, "known_limit": "Against measurements of liquid metals on crystals with a gap, this method's works of separation did worse than predicting no change. They are those of ideal, clean faces, and can be many times the measured ones, above all on diamond, SiC and nitrides. Our DFT code often warns that a k-mesh, which is shifted off Γ, lacks the crystal's symmetry. For 107 bulk crystals with that warning, the HSE06 gaps were within 0.1 eV of VASP's. Its effect on the slabs is untested.", "warnings": ["HSE06 can miss a magnet's gap by over 1 eV. It makes those of iron(III)'s and chromium(III)'s oxides too wide, and those of manganese(II)'s compounds too narrow.", "Nothing tests how far the two crystals would react in time, or whether this interface could be grown. Other faces, endings or oxygen contents can give very different values."], "caution": "Some of these results are doubtful; see the notes after them.", "substrate": {"formula": "CoO", "space_group": "Fm-3m", "lattice_lengths_A": [4.215, 4.215, 4.215], "face": "(100)", "cells_in_the_ending": 1, "outer_planes_before_relaxing": "Co₂O₂, Co₂O₂ at 2.1 Å", "on_the_relaxed_bare_face": "each element's outermost atom lies at a depth of 0.0 Å for O and 0.0 Å for Co", "space_group_note": "The group is that without the spins. The cell was relaxed in a magnetic order of lower symmetry.", "hse06_gap_eV": 3.61, "r2scan_rvv10_gap_without_spin_orbit_coupling_eV": 0.82, "spin_orbit_coupling_included": false, "bare_ionisation_energy_eV": 5.26, "bare_electron_affinity_eV": 1.65}, "film": {"formula": "TaN", "space_group": "P-6m2", "lattice_lengths_A": [2.931, 2.931, 2.881], "face": "(10-10)", "cells_in_the_ending": 1, "outer_planes_before_relaxing": "N, Ta at 0.8 Å, N at 2.5 Å", "on_the_relaxed_bare_face": "each element's outermost atom lies at a depth of 0.0 Å for N and 0.6 Å for Ta", "note": "The lattice lengths are the unstrained crystal's, and the bare levels the strained film's.", "bare_work_function_eV": 5.41}, "fit": "2 cells of TaN(10-10) on 1 of CoO(100), with [1-210] along [011], in 17.8 Å² and 64 atoms; the film is strained by +3.4% and +1.8% in the plane and −0.8% along its normal", "values": {"electron_barrier_eV": 1.88, "hole_barrier_eV": 1.74, "work_of_separation_J_per_m2": 2.87, "shortest_distance_across_A": 1.97, "interface_dipole_eV": 1.88}, "standard_errors": {}, "definitions": {"electron_barrier_eV": "The substrate's conduction edge less the Fermi level.", "hole_barrier_eV": "The Fermi level less the substrate's valence edge.", "work_of_separation_J_per_m2": "The energy to part the interface into two relaxed slabs, with the film still strained.", "shortest_distance_across_A": "The shortest distance between an atom of the substrate and one of the film.", "interface_dipole_eV": "How far joining raises the film's levels against the substrate's, from where a common vacuum level puts them."}, "search": ["the learned potential PET-MAD, with D3's dispersion, relaxed 32 placings, and has a work of separation of 2.39 J/m² for this one", "CoO ends, before relaxing and in one cell of its face, in Co₂O₂, Co₂O₂ at 2.1 Å", "TaN ends, before relaxing and in one cell of its face, in N, Ta at 0.8 Å, N at 2.5 Å", "the potential has no spin, and was given Mg in place of Co"], "other_endings": [], "bonding": "shortest distance across 1.97 Å (N–Co, the film's atom first); contacts within 1.17 times their covalent radii and 0.7 Å of both atoms' shortest: N–Co 11.3 per nm² at 1.97–1.98 Å, Ta–O 11.3 per nm² at 2.45–2.46 Å", "magnetism": ["bulk CoO is antiferromagnetic, with 2.6 µB on Co, which came lowest from 3 collinear starts in VASP's r²SCAN before it was relaxed; longer and non-collinear orders weren't tried, and the real crystal's may differ", "in our DFT code's spheres, which differ from VASP's, its magnetic atoms nearest the interface have 2.4 to 2.5 µB on Co, against 2.5 µB on Co at the bare face; inside the slab they have 2.5 µB on Co", "CoO's cells are counted as magnetic ones, and its slab's moments needn't cancel", "with spins started as in the bulk, the joined cell has −0.2 µB, and its parts 0.0"], "moments_of_the_structures_atoms_bohr_magnetons": [2.48, 0.04, -2.48, -0.04, 2.5, -0.02, -2.5, 0.02, 2.48, 0.0, -2.48, -0.0, 2.49, -0.0, -2.49, 0.0, 2.5, 0.0, -2.5, -0.0, 2.5, -0.0, -2.5, 0.0, 2.5, 0.0, -2.5, -0.0, 2.5, -0.0, -2.5, 0.0, 2.5, 0.0, -2.5, -0.0, 2.5, -0.0, -2.5, 0.01, 2.46, -0.04, -2.4, 0.06, -0.04, -0.0, -0.02, -0.01, -0.02, 0.0, -0.0, 0.0, 0.0, 0.04, -0.04, -0.0, -0.02, -0.01, -0.02, 0.0, -0.0, -0.0, -0.0, -0.02], "structure": {"cell_A": [[2.982, 0.0, 0.0], [0.0, 5.957, 0.0], [0.0, 0.0, 48.0]], "symbols": "Co O Co O Co O Co O Co O Co O Co O Co O Co O Co O Co O Co O Co O Co O Co O Co O Co O Co O Co O Co O Co O Co O Ta N Ta N Ta N Ta N Ta N Ta N Ta N Ta N Ta N Ta N", "substrate_atoms": 44, "positions_from_the_learned_potential_A": [[2.98, 2.95, 7.2], [1.49, 4.44, 7.19], [2.98, 5.93, 7.21], [1.49, 1.46, 7.19], [1.49, 4.44, 9.29], [2.98, 5.93, 9.3], [1.49, 1.46, 9.29], [2.98, 2.95, 9.3], [2.98, 5.93, 11.37], [1.49, 1.46, 11.39], [2.98, 2.95, 11.37], [1.49, 4.44, 11.39], [1.49, 1.46, 13.46], [2.98, 2.95, 13.46], [1.49, 4.44, 13.46], [2.98, 5.93, 13.46], [2.98, 2.96, 15.57], [1.49, 4.45, 15.57], [2.98, 5.93, 15.57], [1.49, 1.47, 15.57], [1.49, 4.45, 17.68], [2.98, 5.94, 17.68], [1.49, 1.47, 17.68], [2.98, 2.96, 17.68], [2.98, 5.94, 19.79], [1.49, 1.47, 19.79], [2.98, 2.96, 19.79], [1.49, 4.45, 19.79], [1.49, 1.48, 21.9], [2.98, 2.97, 21.9], [1.49, 4.46, 21.9], [2.98, 5.95, 21.9], [0.0, 2.97, 23.99], [1.49, 4.46, 23.97], [0.0, 5.95, 23.99], [1.49, 1.48, 23.97], [1.49, 4.46, 26.08], [0.0, 5.94, 26.05], [1.49, 1.48, 26.08], [0.0, 2.97, 26.05], [0.0, 5.95, 28.15], [1.49, 1.48, 28.15], [0.0, 2.97, 28.15], [1.5, 4.46, 28.15], [1.5, 4.46, 40.81], [0.0, 5.95, 40.05], [0.0, 4.46, 38.36], [1.5, 5.95, 37.52], [1.49, 4.46, 35.85], [0.01, 5.95, 35.01], [0.01, 4.46, 33.32], [1.5, 5.95, 32.5], [1.5, 4.46, 30.75], [0.01, 5.95, 30.19], [1.5, 1.48, 40.81], [0.0, 2.97, 40.05], [0.0, 1.48, 38.36], [1.5, 2.97, 37.52], [1.49, 1.48, 35.85], [0.01, 2.97, 35.01], [0.01, 1.48, 33.32], [1.5, 2.97, 32.5], [1.5, 1.48, 30.75], [0.01, 2.97, 30.19]], "relaxed_positions_A": [[2.98, 2.95, 7.2], [1.49, 4.44, 7.19], [2.98, 5.93, 7.21], [1.49, 1.46, 7.19], [1.49, 4.44, 9.29], [2.98, 5.93, 9.3], [1.49, 1.46, 9.29], [2.98, 2.95, 9.3], [2.98, 5.93, 11.37], [1.49, 1.46, 11.39], [2.98, 2.95, 11.37], [1.49, 4.44, 11.39], [1.49, 1.46, 13.46], [2.98, 2.95, 13.46], [1.49, 4.44, 13.46], [2.98, 5.93, 13.46], [2.98, 2.96, 15.57], [1.49, 4.45, 15.57], [2.98, 5.93, 15.57], [1.49, 1.47, 15.57], [1.49, 4.45, 17.68], [2.98, 5.94, 17.68], [1.49, 1.47, 17.68], [2.98, 2.96, 17.68], [2.98, 5.94, 19.79], [1.49, 1.47, 19.79], [2.98, 2.96, 19.79], [1.49, 4.45, 19.79], [1.49, 1.48, 21.9], [2.98, 2.97, 21.9], [1.49, 4.46, 21.9], [2.98, 5.95, 21.9], [0.0, 2.98, 24.0], [1.49, 4.46, 24.01], [0.0, 5.95, 24.0], [1.49, 1.48, 24.01], [1.49, 4.48, 26.13], [0.0, 5.97, 26.1], [1.49, 1.5, 26.13], [0.0, 2.99, 26.1], [0.0, 5.93, 28.18], [1.49, 1.47, 28.26], [0.0, 2.95, 28.18], [1.49, 4.45, 28.25], [1.49, 4.45, 40.75], [0.0, 5.94, 39.99], [0.0, 4.45, 38.3], [1.49, 5.94, 37.46], [1.49, 4.45, 35.79], [0.0, 5.94, 34.95], [0.0, 4.45, 33.27], [1.49, 5.94, 32.44], [1.49, 4.45, 30.71], [0.0, 5.94, 30.15], [1.49, 1.47, 40.75], [0.0, 2.96, 39.99], [0.0, 1.47, 38.3], [1.49, 2.96, 37.46], [1.49, 1.47, 35.79], [0.0, 2.96, 34.95], [0.0, 1.47, 33.27], [1.49, 2.96, 32.44], [1.49, 1.47, 30.71], [0.0, 2.96, 30.15]], "largest_force_eV_per_A": 0.051}, "notes_on_the_results": {"warnings": ["CoO's d shells can be filled in several ways of nearly equal energy, and no lower one was sought, in the bulk or in a slab. Its gap and the work are less sure for that."]}, "run_times": ["structure search with the learned potential PET-MAD and D3 (64 atoms): 106 s on 16 vCPUs (AMD EPYC).", "r²SCAN+rVV10 potentials and edges of a bulk crystal in our DFT code (4 atoms): 25 s on 16 vCPUs (AMD EPYC).", "HSE06 band edges of a bulk crystal in our DFT code (4 atoms): 16 s on 16 vCPUs (Intel Xeon).", "r²SCAN+rVV10 relaxation of a slab in our DFT code, 3 runs (20 to 64 atoms): 38 to 1,185 s each on 16 vCPUs (AMD EPYC, Intel Xeon).", "r²SCAN+rVV10 single point of a slab in our DFT code, 3 runs (20 to 64 atoms): 21 to 746 s each on 16 vCPUs (AMD EPYC)."]}